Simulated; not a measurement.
{"series": "The ideal strength of fluorite-type crystals in tension along [2 1 1]", "what_changes": "the crystal", "about": "These values are gathered from the members' own records, and the series may have further members that aren't given here. A pair of members is compared in the methods that have both. The methods disagree on it if two put it in opposite orders, each by more than any stated margin, and it's otherwise too close to tell if one is within that margin. Signs are counted likewise. A percentage is null where the mean size is within the margin. Agreement between methods doesn't show that they're right.", "quantities": [{"quantity": "the peak stress, in GPa", "methods_and_checks": ["The ideal strength is the first peak of the true stress against the engineering strain, along a path that keeps the cell's periodicity and the symmetry that the load leaves. It is an upper bound for a crystal with no defects, and real ones usually fail far below it. Each functional followed its own path in VASP 6.6.1 (a patched build). On the cases calculated so far, the main method missed its check against published measurements, most of them taken from abstracts or at second hand: the limit in tension should be at least the strength of the best whiskers, nanowires and sheets, and was 2.4 times that at the median of 31 axes. But it was over 10% below in 5, mostly fcc metals along [1 1 0], whose measurements are themselves doubtful. Over all, the order was right in 84% of the pairs whose measurements differ by over 30%."], "members": [{"member": "fluorite-type CoSi2", "note": "In r²SCAN the path becomes unstable at about 8.3% strain and 14.2 GPa, which is 44% of its highest stress, by a soft phonon at q = (0.5, 0.5, -0.5). Beyond that the crystal would leave this path. It may fail there, or turn into a less symmetric form that carries more, which wasn't followed.", "r2SCAN": 32.6, "PBEsol": 30.3, "RPBE": 26.4}, {"member": "fluorite-type PtAl2", "note": "In r²SCAN the path becomes unstable at about 7.1% strain and 7.43 GPa, which is 94% of its highest stress, by a soft phonon at q = (0.5, 0.5, -0.5). Beyond that the crystal would leave this path. It may fail there, or turn into a less symmetric form that carries more, which wasn't followed.", "r2SCAN": 7.94, "PBEsol": 7.15, "RPBE": 6.68}], "agreement": {"margin": 0.2, "all methods": {"on_each_member's_sign": {"agree": 2, "disagree": 0}, "on_each_pair's_order": {"agree": 1, "disagree": 0}}, "PBEsol against r2SCAN": {"on_each_member's_sign": {"agree": 2, "disagree": 0}, "on_each_pair's_order": {"agree": 1, "disagree": 0}, "mean_difference": -1.55, "mean_absolute_difference_as_percent_of_the_mean_size": 7.6, "mean_absolute_difference_in_changes_between_members_as_percent_of_their_mean_size": 6.1}, "RPBE against r2SCAN": {"on_each_member's_sign": {"agree": 2, "disagree": 0}, "on_each_pair's_order": {"agree": 1, "disagree": 0}, "mean_difference": -3.73, "mean_absolute_difference_as_percent_of_the_mean_size": 18.4, "mean_absolute_difference_in_changes_between_members_as_percent_of_their_mean_size": 20.0}}}, {"quantity": "the strain at the peak, in per cent", "methods_and_checks": ["The ideal strength is the first peak of the true stress against the engineering strain, along a path that keeps the cell's periodicity and the symmetry that the load leaves. It is an upper bound for a crystal with no defects, and real ones usually fail far below it. Each functional followed its own path in VASP 6.6.1 (a patched build). On the cases calculated so far, the main method missed its check against published measurements, most of them taken from abstracts or at second hand: the limit in tension should be at least the strength of the best whiskers, nanowires and sheets, and was 2.4 times that at the median of 31 axes. But it was over 10% below in 5, mostly fcc metals along [1 1 0], whose measurements are themselves doubtful. Over all, the order was right in 84% of the pairs whose measurements differ by over 30%."], "members": [{"member": "fluorite-type CoSi2", "note": "In r²SCAN the path becomes unstable at about 8.3% strain and 14.2 GPa, which is 44% of its highest stress, by a soft phonon at q = (0.5, 0.5, -0.5). Beyond that the crystal would leave this path. It may fail there, or turn into a less symmetric form that carries more, which wasn't followed.", "r2SCAN": 25.0, "PBEsol": 25.0, "RPBE": 25.0}, {"member": "fluorite-type PtAl2", "note": "In r²SCAN the path becomes unstable at about 7.1% strain and 7.43 GPa, which is 94% of its highest stress, by a soft phonon at q = (0.5, 0.5, -0.5). Beyond that the crystal would leave this path. It may fail there, or turn into a less symmetric form that carries more, which wasn't followed.", "r2SCAN": 8.1, "PBEsol": 7.5, "RPBE": 7.8}], "agreement": {"margin": 2.0, "all methods": {"on_each_member's_sign": {"agree": 2, "disagree": 0}, "on_each_pair's_order": {"agree": 1, "disagree": 0}}, "PBEsol against r2SCAN": {"on_each_member's_sign": {"agree": 2, "disagree": 0}, "on_each_pair's_order": {"agree": 1, "disagree": 0}, "mean_difference": -0.3, "mean_absolute_difference_as_percent_of_the_mean_size": 1.8, "mean_absolute_difference_in_changes_between_members_as_percent_of_their_mean_size": 3.6}, "RPBE against r2SCAN": {"on_each_member's_sign": {"agree": 2, "disagree": 0}, "on_each_pair's_order": {"agree": 1, "disagree": 0}, "mean_difference": -0.15, "mean_absolute_difference_as_percent_of_the_mean_size": 0.9, "mean_absolute_difference_in_changes_between_members_as_percent_of_their_mean_size": 1.8}}}]}